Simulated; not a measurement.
{"material": "P4/nmm Ba₂OTe(001) on R-3m GeSb₂Te₄(0001)", "family": "junctions of semiconductors and insulators", "design": {"substrate": "GeSb2Te4", "film": "Ba2OTe", "fit": 1}, "method": "One abrupt interface between two stoichiometric slabs in vacuum, at 0 K, with the film strained to the substrate. Indices are on the axes of each space group's standard setting. Each crystal was relaxed beforehand in r²SCAN+rVV10 in VASP. The learned potential PET-MAD ranked its faces and endings, and with D3 chose the arrangement, and but for magnetic metals and some other magnets set the film's thinning and inner displacements and each slab's far face, which DFT holds as they are. r²SCAN+rVV10 in our DFT code (PAW, 480 eV, dipole correction) relaxed up to 6 Å on each side of the interface, and the same atoms of each slab alone, for up to three pairs of endings. The values are those of the pair with the highest work of separation less the cost of its two cuts, which is the potential's less what the bare slabs gain in DFT. Band edges are those of the unstrained bulk crystals in HSE06, plus any spin–orbit shift, lined up by the atoms' potentials in each slab's middle, and followed to the interface along any field there. The spin–orbit shifts of GeSb₂Te₄ are HSE06's own, on that build. They're how far the whole zone's edges move, against the mean potential, when the coupling is turned on. The spin–orbit shifts of Ba₂OTe are from r²SCAN in VASP.", "check_against_measurements": {"summary": "The valence offsets were compared with published measurements on 103 pairs, whatever face was measured, and the conduction offsets on 40, many of them derived from measured gaps. They were 0.91 and 0.93 eV off (root mean square). Half of the valence offsets were within 0.38 eV, but 19 missed by over 1 eV, and the worst by 3.9 eV. Sorted afterwards, those with a face that is said to be made neutral by a partly filled plane, or with a warning of a field, did no better than predicting no change, and those with a gap of over 6 eV were about 1.2 eV off. The work and the dipole are unchecked. About a fifth of the library was added after this comparison: most of its magnets, ordered alloys and semimetals, every crystal of over 24 atoms, and those with Pr, Nd or a noble gas.", "properties": {"valence offset": {"bar": "missed, with a mean error in a change of 0.92 eV, against a bar of 0.35 and 1.76 for predicting no change", "least_change_taken_as_resolved": "0.95 eV"}, "conduction offset": {"bar": "missed, with a mean error in a change of 0.70 eV, against a bar of 0.35 and 1.42 for predicting no change", "least_change_taken_as_resolved": "0.95 eV"}}}, "known_limit": "Our DFT code often warns that a k-mesh, which is shifted off Γ, lacks the crystal's symmetry. For 107 bulk crystals with that warning, the HSE06 gaps were within 0.1 eV of VASP's. Its effect on the slabs is untested.", "warnings": ["GeSb₂Te₄ is a small ordered cell, which stands for a crystal whose mixed atoms are usually disordered. Its gap and band edges may differ from a random one's by a few tenths of an eV.", "Nothing tests how far the two crystals would react in time, or whether this interface could be grown. Other faces, endings or oxygen contents can give very different values."], "caution": "Some of these results are doubtful; see the notes after them.", "substrate": {"formula": "GeSb2Te4", "space_group": "R-3m", "lattice_lengths_A": [4.26, 4.26, 41.25], "face": "(0001)", "cells_in_the_ending": 1, "outer_planes_before_relaxing": "Te, Sb at 1.7 Å", "on_the_relaxed_bare_face": "each element's outermost atom lies at a depth of 0.0 Å for Te, 1.7 Å for Sb and 5.4 Å for Ge", "hse06_gap_eV": 0.12, "r2scan_rvv10_gap_without_spin_orbit_coupling_eV": 0.31, "spin_orbit_coupling_included": true, "bare_ionisation_energy_eV": 4.57, "bare_electron_affinity_eV": 4.44}, "film": {"formula": "Ba2OTe", "space_group": "P4/nmm", "lattice_lengths_A": [5.042, 5.042, 9.982], "face": "(001)", "cells_in_the_ending": 1, "outer_planes_before_relaxing": "Ba, Te at 0.4 Å, O at 2.4 Å", "on_the_relaxed_bare_face": "each element's outermost atom lies at a depth of 0.0 Å for Ba, 0.3 Å for Te and 2.4 Å for O", "note": "The lattice lengths are the unstrained crystal's, and the bare levels the strained film's.", "hse06_gap_eV": 2.42, "r2scan_rvv10_gap_without_spin_orbit_coupling_eV": 2.1, "spin_orbit_coupling_included": true, "bare_ionisation_energy_eV": 4.45, "bare_electron_affinity_eV": 2.03}, "fit": "3 cells of Ba₂OTe(001) on 5 of GeSb₂Te₄(0001), with [110] along [10-10], in 78.6 Å² and 118 atoms; the film is strained by +3.5% and −0.4% in the plane and −0.4% along its normal", "values": {"valence_offset_eV": -0.44, "conduction_offset_eV": 1.85, "work_of_separation_J_per_m2": 0.36, "shortest_distance_across_A": 3.72, "interface_dipole_eV": -0.56, "alignment": "straddling (type I), with the lower conduction edge in GeSb₂Te₄ and the higher valence edge in GeSb₂Te₄"}, "standard_errors": {}, "definitions": {"valence_offset_eV": "The film's valence edge less the substrate's.", "conduction_offset_eV": "The film's conduction edge less the substrate's.", "work_of_separation_J_per_m2": "The energy to part the interface into two relaxed slabs, with the film still strained.", "shortest_distance_across_A": "The shortest distance between an atom of the substrate and one of the film.", "interface_dipole_eV": "How far joining raises the film's levels against the substrate's, from where a common vacuum level puts them."}, "search": ["the learned potential PET-MAD, with D3's dispersion, relaxed 32 placings, and has a work of separation of 0.39 J/m² for this one", "GeSb₂Te₄ ends, before relaxing and in one cell of its face, in Te, Sb at 1.7 Å", "Ba₂OTe ends, before relaxing and in one cell of its face, in Ba, Te at 0.4 Å, O at 2.4 Å"], "other_endings": [], "bonding": "shortest distance across 3.72 Å (Ba–Te, the film's atom first); contacts within 1.17 times their covalent radii and 0.7 Å of both atoms' shortest: Ba–Te 7.6 per nm² at 3.72–4.02 Å", "structure": {"cell_A": [[0.0, 7.378, 0.0], [-10.65, -3.689, 0.0], [0.0, 0.0, 57.6]], "symbols": "Te Sb Te Ge Te Sb Te Te Sb Te Ge Te Sb Te Te Sb Te Ge Te Sb Te Te Sb Te Ge Te Sb Te Te Sb Te Ge Te Sb Te Te Sb Te Ge Te Sb Te Te Sb Te Ge Te Sb Te Te Sb Te Ge Te Sb Te Te Sb Te Ge Te Sb Te Te Sb Te Ge Te Sb Te Ba Te O Ba Ba O Te Ba Ba Te O Ba Ba O Te Ba Ba Te O Ba Ba O Te Ba Ba Te O Ba Ba O Te Ba Ba Te O Ba Ba O Te Ba Ba Te O Ba Ba O Te Ba", "substrate_atoms": 70, "positions_from_the_learned_potential_A": [[-8.52, 2.46, 6.72], [-6.38, 1.23, 8.42], [-8.52, 0.0, 10.43], [-8.52, 2.46, 12.09], [-6.39, 1.23, 13.78], [-6.39, 3.69, 15.79], [-8.52, 2.46, 17.49], [-6.39, 1.23, 20.44], [-8.52, 0.0, 22.14], [-8.52, 2.46, 24.15], [-6.39, 1.23, 25.84], [-6.37, 3.68, 27.5], [-8.53, 2.44, 29.51], [-6.39, 1.23, 31.21], [-4.26, 2.46, 6.72], [-2.12, 1.23, 8.42], [-4.26, 0.0, 10.43], [-4.26, 2.46, 12.09], [-2.13, 1.23, 13.78], [-2.13, 3.69, 15.79], [-4.26, 2.46, 17.49], [-2.13, 1.23, 20.44], [-4.26, 0.0, 22.14], [-4.26, 2.46, 24.15], [-2.13, 1.23, 25.84], [-2.15, 3.69, 27.51], [-4.25, 2.51, 29.48], [-2.11, 1.23, 31.25], [-6.39, -1.23, 6.72], [-4.25, 4.92, 8.42], [-6.39, 3.69, 10.43], [-6.39, -1.23, 12.09], [-4.26, 4.92, 13.78], [-4.26, -0.0, 15.79], [-6.39, -1.23, 17.49], [-4.26, 4.92, 20.44], [-6.39, 3.69, 22.14], [-6.39, -1.23, 24.15], [-4.26, 4.92, 25.84], [-4.27, -0.02, 27.51], [-6.41, -1.19, 29.48], [-4.27, 4.92, 31.2], [-10.65, -1.23, 6.72], [-8.51, -2.46, 8.42], [-10.65, -3.69, 10.43], [-10.65, -1.23, 12.09], [-8.52, -2.46, 13.78], [-8.52, -0.0, 15.79], [-10.65, -1.23, 17.49], [-8.52, -2.46, 20.44], [-10.65, -3.69, 22.14], [-10.65, -1.23, 24.15], [-8.52, -2.46, 25.84], [-8.51, 0.02, 27.52], [-0.01, 2.41, 29.56], [-8.56, -2.46, 31.24], [-2.13, 6.15, 6.72], [-10.64, 1.23, 8.42], [-2.13, 3.69, 10.43], [-2.13, 6.15, 12.09], [-0.0, 4.92, 13.78], [-0.0, 7.38, 15.79], [-2.13, 6.15, 17.49], [-0.0, 4.92, 20.44], [-2.13, 3.69, 22.14], [-2.13, 6.15, 24.15], [-0.0, 4.92, 25.84], [-0.0, 0.01, 27.53], [-2.12, 6.15, 29.51], [-10.63, 1.23, 31.22], [-0.28, 3.13, 50.88], [-3.83, 3.13, 50.56], [-0.28, 3.13, 48.5], [-2.07, 1.28, 47.62], [-2.07, 4.97, 47.62], [-3.84, 3.13, 46.76], [-0.29, 3.13, 44.67], [-3.84, 3.13, 44.33], [-0.29, 3.13, 41.01], [-3.84, 3.13, 40.66], [-0.29, 3.13, 38.57], [-2.07, 1.28, 37.68], [-2.05, 4.97, 37.66], [-3.83, 3.12, 36.81], [-0.28, 3.11, 34.88], [-3.82, 3.07, 34.38], [-7.38, 3.13, 50.88], [-0.28, 6.82, 50.56], [-7.38, 3.13, 48.5], [-9.17, 1.28, 47.62], [-9.17, -2.41, 47.62], [-0.29, 6.82, 46.76], [-7.39, 3.13, 44.67], [-0.29, 6.82, 44.33], [-7.39, 3.13, 41.01], [-0.29, 6.82, 40.66], [-7.39, 3.13, 38.57], [-9.16, 1.29, 37.66], [-9.16, -2.4, 37.68], [-0.28, 6.82, 36.81], [-7.37, 3.12, 34.87], [-0.28, 6.87, 34.38], [-3.83, -0.56, 50.88], [-7.38, -0.56, 50.56], [-3.83, -0.56, 48.5], [-5.62, 4.97, 47.62], [-5.62, 1.28, 47.62], [-7.39, -0.56, 46.76], [-3.84, -0.56, 44.67], [-7.39, -0.56, 44.33], [-3.84, -0.56, 41.01], [-7.39, -0.56, 40.66], [-3.84, -0.56, 38.57], [-5.61, 4.97, 37.67], [-5.62, 1.28, 37.68], [-7.38, -0.56, 36.82], [-3.84, -0.56, 34.86], [-7.39, -0.58, 34.38]], "relaxed_positions_A": [[-8.52, 2.46, 6.72], [-6.38, 1.23, 8.42], [-8.52, 0.0, 10.43], [-8.52, 2.46, 12.09], [-6.39, 1.23, 13.78], [-6.39, 3.69, 15.79], [-8.52, 2.46, 17.49], [-6.39, 1.23, 20.44], [-8.52, 0.0, 22.14], [-8.52, 2.46, 24.15], [-6.39, 1.23, 25.84], [-6.38, 3.69, 27.53], [-8.53, 2.45, 29.54], [-6.39, 1.26, 31.24], [-4.26, 2.46, 6.72], [-2.12, 1.23, 8.42], [-4.26, 0.0, 10.43], [-4.26, 2.46, 12.09], [-2.13, 1.23, 13.78], [-2.13, 3.69, 15.79], [-4.26, 2.46, 17.49], [-2.13, 1.23, 20.44], [-4.26, 0.0, 22.14], [-4.26, 2.46, 24.15], [-2.13, 1.23, 25.84], [-2.14, 3.71, 27.52], [-4.26, 2.52, 29.49], [-2.12, 1.25, 31.27], [-6.39, -1.23, 6.72], [-4.25, 4.92, 8.42], [-6.39, 3.69, 10.43], [-6.39, -1.23, 12.09], [-4.26, 4.92, 13.78], [-4.26, 0.0, 15.79], [-6.39, -1.23, 17.49], [-4.26, 4.92, 20.44], [-6.39, 3.69, 22.14], [-6.39, -1.23, 24.15], [-4.26, 4.92, 25.84], [-4.27, -0.01, 27.53], [-6.4, -1.18, 29.51], [-4.27, 4.96, 31.22], [-10.65, -1.23, 6.72], [-8.51, -2.46, 8.42], [-10.65, -3.69, 10.43], [-10.65, -1.23, 12.09], [-8.52, -2.46, 13.78], [-8.52, 0.0, 15.79], [-10.65, -1.23, 17.49], [-8.52, -2.46, 20.44], [-10.65, -3.69, 22.14], [-10.65, -1.23, 24.15], [-8.52, -2.46, 25.84], [-8.52, 0.02, 27.53], [-0.0, 2.42, 29.57], [-8.56, -2.46, 31.27], [-2.13, 6.15, 6.72], [-10.64, 1.23, 8.42], [-2.13, 3.69, 10.43], [-2.13, 6.15, 12.09], [0.0, 4.92, 13.78], [0.0, 7.38, 15.79], [-2.13, 6.15, 17.49], [0.0, 4.92, 20.44], [-2.13, 3.69, 22.14], [-2.13, 6.15, 24.15], [0.0, 4.92, 25.84], [-0.0, 0.02, 27.53], [-2.12, 6.16, 29.53], [-10.64, 1.22, 31.24], [-0.28, 3.13, 50.85], [-3.83, 3.13, 50.53], [-0.28, 3.13, 48.47], [-2.06, 1.28, 47.59], [-2.07, 4.97, 47.6], [-3.83, 3.13, 46.73], [-0.29, 3.13, 44.65], [-3.84, 3.13, 44.3], [-0.29, 3.13, 40.98], [-3.83, 3.13, 40.63], [-0.29, 3.13, 38.55], [-2.06, 1.28, 37.68], [-2.06, 4.97, 37.65], [-3.83, 3.12, 36.78], [-0.28, 3.14, 34.77], [-3.83, 3.07, 34.39], [-7.38, 3.13, 50.85], [-0.28, 6.82, 50.53], [-7.38, 3.13, 48.47], [-9.16, 1.28, 47.59], [-9.17, -2.41, 47.6], [-0.28, 6.82, 46.73], [-7.39, 3.13, 44.65], [-0.29, 6.82, 44.3], [-7.38, 3.13, 40.98], [-0.28, 6.82, 40.63], [-7.38, 3.13, 38.55], [-9.16, 1.29, 37.66], [-9.16, -2.4, 37.67], [-0.28, 6.83, 36.78], [-7.38, 3.13, 34.75], [-0.28, 6.88, 34.39], [-3.83, -0.56, 50.85], [-7.38, -0.56, 50.53], [-3.83, -0.55, 48.47], [-5.61, 4.97, 47.59], [-5.62, 1.28, 47.6], [-7.38, -0.56, 46.73], [-3.84, -0.56, 44.65], [-7.39, -0.56, 44.3], [-3.83, -0.56, 40.98], [-7.38, -0.56, 40.63], [-3.84, -0.56, 38.55], [-5.61, 4.97, 37.66], [-5.61, 1.28, 37.67], [-7.38, -0.56, 36.79], [-3.83, -0.56, 34.75], [-7.39, -0.57, 34.39]], "largest_force_eV_per_A": 0.026}, "notes_on_the_results": {"warnings": ["Spin–orbit coupling may close or invert GeSb₂Te₄'s gap, so its edges may be out by a few tenths of an eV.", "The comparison with measurements had no search of the whole zone, and took every spin–orbit shift from r²SCAN, so it doesn't test how the edges of GeSb₂Te₄ are found here."]}, "run_times": ["structure search with the learned potential PET-MAD and D3 (118 atoms): 132 s on 16 vCPUs (Intel Xeon).", "r²SCAN+rVV10 potentials and edges of a bulk crystal in our DFT code, 2 runs (7 to 8 atoms): 6 to 18 s each on 16 vCPUs (AMD EPYC, Intel Xeon).", "HSE06 band edges of a bulk crystal in our DFT code, 2 runs (7 to 8 atoms): 8 to 31 s each on 16 vCPUs (AMD EPYC).", "r²SCAN+rVV10 relaxation of a slab in our DFT code, 3 runs (48 to 118 atoms): 36 to 822 s each on 16 vCPUs (AMD EPYC, Intel Xeon).", "r²SCAN+rVV10 single point of a slab in our DFT code, 3 runs (48 to 118 atoms): 26 to 286 s each on 16 vCPUs (AMD EPYC, Intel Xeon).", "HSE06 band edges of GeSb₂Te₄, at listed points and over the zone, in our DFT code (7 atoms): 35 s on 16 vCPUs (Intel Xeon).", "HSE06 band edges of GeSb₂Te₄ over the zone, without and with spin–orbit coupling, each started from r²SCAN, in our DFT code (7 atoms): 131 s on 16 vCPUs (Intel Xeon).", "HSE06 band edges of Ba₂OTe, at listed points and over the zone, in our DFT code (8 atoms): 12 s on 16 vCPUs (Intel Xeon)."]}